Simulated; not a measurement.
{"property": "binding of a point defect to a dislocation", "host": "Nb", "host_structure": "bcc", "dislocation": "1/2⟨111⟩ edge dislocation", "burgers_vector": "1/2⟨111⟩, 2.83 Å long", "line": "⟨112⟩", "glide_plane": "{110}", "defect": "Sb in place of Nb", "series": ["Substitutes for Nb, and its vacancy, at the 1/2⟨111⟩ edge dislocation in Nb, by defect", "Sb in place of Nb at the dislocations of Nb, by dislocation", "Substitutional Sb at the 1/2⟨111⟩ edge dislocation in bcc elements, by host"], "definition": "The defect's energy in the perfect crystal less that at its best place found at the core, each over the same cell without it, so that a positive value means attraction. The defect is defined by the atoms added and removed, and may take any shape.", "cell": "A periodic cell of 414 atoms, 8.0 Å long along the line, has two straight dislocations of opposite sign. Each lies 20 Å from the nearest other, and the cell was strained to cancel its mean normal stresses across the line, which leaves shear stresses of up to 0.2 GPa. One dislocation takes the defect.", "method": "Plane-wave PAW DFT in our DFT code, at 0 K, with no vibrations or spin–orbit coupling. Every run has a cutoff of 330 eV (the middle of its fade, and below the program's default for many elements) and Gaussian smearing of 0.25 eV. PBEsol relaxed the structures, at its own lattice. The values in r²SCAN and RPBE are single points on those, scaled to each one's own volume. Each supercell's energy follows our DFT code's search for lower electronic states, magnetic ones included. The reference is a perfect supercell of 216 atoms with the same length along the line. Forces are under 0.02 eV/Å, with the atoms over 11 Å across the line from the defect held, on a 1×1×2 k-mesh that is shifted by a quarter step. Half-shifted meshes of 2×2×8 and 3×3×8 in the two cells, run from the same moments with no new search, change PBEsol's binding by +0.07 eV, which is added to each method's value. They also decide between places within 0.08 eV.", "search": "At the core the learned potential PET-MAD made 47 relaxations, from unlike sites and from random leaps. DFT relaxed 6 structures: the lowest of those and some sites picked for their strain or bonding. The perfect crystal was searched likewise, with 1 in DFT.", "known_errors": "This kind of calculation narrowly missed its check against measurements. r²SCAN gave 9 of 13 bindings within a factor of 1.5 (median error 18%), while H in Al, N in Fe, O in Ta and Ag in Al were 36 to 70% too weak. Differences between like cases had 13 of 16 signs right, but a median error of 53%, where 50% was allowed. That covers only the hosts Al, Fe, Ni, Cu, Ag, Ta and W. In a test with embedded-atom potentials, this cell bound a vacancy 8% more strongly in W and 2% more strongly in Fe than a cell over twice as wide. In 5 DFT repeats, a line at least half as long again changed the binding by 0.015 eV (3%) on average. In 11 random cases, a search twice as wide and from another seed changed none by over 0.03 eV (3%). On nine bindings in Al, Cu, Mo and W, eight of them in smaller cells, r²SCAN in VASP differed by 0.012 eV (2%) on average, and by at most 0.035 eV (9%). On 27 in Al, Nb and Ta it differed by 0.029 eV (4%) on average, and most for Fe, whose moments differed too: by 0.12 eV (14%) in Ta, and by 0.23 eV in Nb, where our DFT code found no binding. In 58 tests of r²SCAN, PBEsol and RPBE on small cells, these settings gave forces within 0.5% of those at 600 eV with the default cores.", "binding_energy_eV": {"PBEsol": 0.09, "r²SCAN": 0.0, "RPBE": 0.1}, "agreement": "At least one is within 0.03 eV of zero, so the sign is unsure. They span 0.10 eV, or 158% of their mean size.", "by_place": {"about": "PBEsol's binding at each unlike place that it relaxed, on the relaxations' mesh, plus the finer meshes' change of the best place's binding. So the other rows can be 0.1 eV off.", "columns": ["x from the core's middle (Å)", "y", "the clean site's volume (% over the crystal's)", "nearest atoms", "binding (eV)"], "rows": [[0.4, 1.9, 12.2, "13 Nb at 2.82–3.48 Å", 0.09], [-0.1, -0.7, -3.1, "12 Nb at 2.68–3.20 Å", 0.04], [-1.0, -0.7, -3.5, "12 Nb at 2.68–3.25 Å", 0.01], [13.4, 0.0, 0.1, "14 Nb at 2.89–3.29 Å", -0.04, "between the dislocations"], [-1.9, -0.7, -3.3, "12 Nb at 2.68–3.30 Å", -0.05], [-5.8, 2.1, 2.0, "14 Nb at 2.86–3.39 Å", -0.13]]}, "structures_in_PBEsol": {"about": "Of the main states. Atoms are given in Å from the guest, with z along the line, and at the core y normal to {110}. The crystal's nearest neighbours are 2.83 Å apart. A Löwdin charge depends on its basis, and suits only a comparison of the two places.", "clean_core": {"atoms_unlike_the_crystal's_by_common_neighbour_analysis_in_8.02_ang_of_line": {"other": 13}}, "at_the_core": {"ang_from_the_core's_middle": 1.9, "side": "away from the extra half-plane (stretched)", "clean_site's_Voronoi_volume_percent_over_the_crystal's": 12.2, "nearest_atoms": "13 Nb at 2.82–3.48 Å", "ang_off_its_site": 0.09, "host_atoms_that_moved_over_0.3_bonds": 0, "Lowdin_charge_e": -0.08, "moment_added_to_the_cell_muB": 0.0, "atoms": ["Sb 0.00 0.00 0.00", "Nb 1.01 2.25 -1.37", "Nb -1.07 2.24 1.39", "Nb 0.36 -2.49 1.39", "Nb -0.50 -2.50 -1.35", "Nb 1.12 -0.08 2.78", "Nb -1.19 -0.09 -2.76", "Nb 3.23 0.04 0.05", "Nb 1.97 2.19 1.36", "Nb -2.03 2.18 -1.34", "Nb -3.29 0.02 -0.03", "Nb 2.18 -0.02 -2.58", "Nb -2.24 -0.04 2.60", "Nb 2.08 -2.51 -1.20", "Nb -2.22 -2.54 1.22", "Nb 2.92 -2.42 1.45", "Nb -3.05 -2.45 -1.44"]}, "in_the_perfect_crystal": {"nearest_atoms": "14 Nb at 2.90–3.26 Å", "ang_off_its_site": 0.0, "host_atoms_that_moved_over_0.3_bonds": 0, "Lowdin_charge_e": -0.02, "moment_added_to_the_cell_muB": 0.0, "atoms": ["Sb 0.00 0.00 0.00", "Nb -0.97 2.37 1.36", "Nb 0.97 -2.37 -1.36", "Nb 2.90 0.00 0.01", "Nb -2.90 0.01 -0.01", "Nb 0.97 2.37 -1.36", "Nb -0.97 -2.37 1.36", "Nb -0.96 0.00 -2.74", "Nb 0.96 0.00 2.74", "Nb 1.89 0.00 -2.62", "Nb -1.89 0.00 2.62", "Nb -1.88 -2.30 -1.33", "Nb 1.88 2.30 1.33", "Nb 1.88 -2.30 1.33", "Nb -1.88 2.31 -1.33"]}}, "run_times": ["PBEsol relaxation of the host alone in the dipole's cell, with a search for lower electronic states, in our DFT code (414 atoms): 116 s on one H200.", "a search of a defect's sites and shapes, with the learned potential PET-MAD, 2 runs (216 to 414 atoms): 83 to 105 s each on 16 vCPUs (AMD EPYC, Intel Xeon).", "PBEsol relaxation of the defect in the dipole's cell, with a search for lower electronic states, in our DFT code, 6 runs (414 atoms): 79 to 85 s each on one H100.", "PBEsol single point of the host alone in the dipole's cell, on a finer mesh, in our DFT code (414 atoms): 38 s on one H200.", "PBEsol single point of the defect in the dipole's cell, on a finer mesh, in our DFT code, 2 runs (414 atoms): 35 s each on one H100.", "r²SCAN single point of the defect in the dipole's cell, with a search for lower electronic states, in our DFT code (414 atoms): 126 s on one H100.", "r²SCAN single point of the host alone in the dipole's cell, with a search for lower electronic states, in our DFT code (414 atoms): 129 s on one H200.", "RPBE single point of the defect in the dipole's cell, with a search for lower electronic states, in our DFT code (414 atoms): 70 s on one H100.", "RPBE single point of the host alone in the dipole's cell, with a search for lower electronic states, in our DFT code (414 atoms): 71 s on one H200.", "PBEsol relaxation of the host alone in the perfect supercell, with a search for lower electronic states, in our DFT code (216 atoms): 700 s on 16 vCPUs (AMD EPYC).", "PBEsol relaxation of the defect in the perfect supercell, with a search for lower electronic states, in our DFT code (216 atoms): 27 s on one H100.", "PBEsol single point of the host alone in the perfect supercell, on a finer mesh, in our DFT code (216 atoms): 21 s on one H100.", "PBEsol single point of the defect in the perfect supercell, on a finer mesh, in our DFT code (216 atoms): 21 s on one H100.", "r²SCAN single point of the defect in the perfect supercell, with a search for lower electronic states, in our DFT code (216 atoms): 43 s on one H100.", "r²SCAN single point of the host alone in the perfect supercell, with a search for lower electronic states, in our DFT code (216 atoms): 1,502 s on 16 vCPUs (AMD EPYC).", "RPBE single point of the defect in the perfect supercell, with a search for lower electronic states, in our DFT code (216 atoms): 25 s on one H100.", "RPBE single point of the host alone in the perfect supercell, with a search for lower electronic states, in our DFT code (216 atoms): 779 s on 16 vCPUs (AMD EPYC)."]}